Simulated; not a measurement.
{"material": "I4/m Ga₂Te₅(100) on P-3m1 CaMg₂Sb₂(0001)", "family": "junctions of semiconductors and insulators", "design": {"substrate": "CaMg2Sb2", "film": "Ga2Te5", "fit": 1}, "method": "One abrupt interface between two stoichiometric slabs in vacuum, at 0 K, with the film strained to the substrate. Indices are on the axes of each space group's standard setting. Each crystal was relaxed beforehand in r²SCAN+rVV10 in VASP. The learned potential PET-MAD ranked its faces and endings, and with D3 chose the arrangement, and but for magnetic metals and some other magnets set the film's thinning and inner displacements and each slab's far face, which DFT holds as they are. r²SCAN+rVV10 in our DFT code (PAW, 480 eV, dipole correction) relaxed up to 6 Å on each side of the interface, and the same atoms of each slab alone, for up to three pairs of endings. The values are those of the pair with the highest work of separation less the cost of its two cuts, which is the potential's less what the bare slabs gain in DFT. Band edges are those of the unstrained bulk crystals in HSE06, plus any spin–orbit shift from r²SCAN in VASP, lined up by the atoms' potentials in each slab's middle, and followed to the interface along any field there.", "check_against_measurements": {"summary": "The valence offsets were compared with published measurements on 103 pairs, whatever face was measured, and the conduction offsets on 40, many of them derived from measured gaps. They were 0.91 and 0.93 eV off (root mean square). Half of the valence offsets were within 0.38 eV, but 19 missed by over 1 eV, and the worst by 3.9 eV. Sorted afterwards, those with a face that is said to be made neutral by a partly filled plane, or with a warning of a field, did no better than predicting no change, and those with a gap of over 6 eV were about 1.2 eV off. The work and the dipole are unchecked. About a fifth of the library was added after this comparison: most of its magnets, ordered alloys and semimetals, every crystal of over 24 atoms, and those with Pr, Nd or a noble gas.", "properties": {"valence offset": {"bar": "missed, with a mean error in a change of 0.92 eV, against a bar of 0.35 and 1.76 for predicting no change", "least_change_taken_as_resolved": "0.95 eV"}, "conduction offset": {"bar": "missed, with a mean error in a change of 0.70 eV, against a bar of 0.35 and 1.42 for predicting no change", "least_change_taken_as_resolved": "0.95 eV"}}}, "warnings": ["Nothing tests how far the two crystals would react in time, or whether this interface could be grown. Other faces, endings or oxygen contents can give very different values."], "caution": "Some of these results are doubtful; see the notes after them.", "substrate": {"formula": "CaMg2Sb2", "space_group": "P-3m1", "lattice_lengths_A": [4.652, 4.652, 7.538], "face": "(0001)", "cells_in_the_ending": 1, "outer_planes_before_relaxing": "Mg, Sb at 0.9 Å, Ca at 2.8 Å", "on_the_relaxed_bare_face": "each element's outermost atom lies at a depth of 0.0 Å for Mg, 0.6 Å for Sb and 2.6 Å for Ca", "hse06_gap_eV": 1.17, "r2scan_rvv10_gap_without_spin_orbit_coupling_eV": 1.15, "spin_orbit_coupling_included": true, "bare_ionisation_energy_eV": 3.87, "bare_electron_affinity_eV": 2.7}, "film": {"formula": "Ga2Te5", "space_group": "I4/m", "lattice_lengths_A": [8.016, 8.016, 6.861], "face": "(100)", "cells_in_the_ending": 1, "outer_planes_before_relaxing": "Te₂, Ga₂Te at 1.5 Å, Te₂ at 2.9 Å", "on_the_relaxed_bare_face": "each element's outermost atom lies at a depth of 0.0 Å for Te and 1.4 Å for Ga", "note": "The lattice lengths are the unstrained crystal's, and the bare levels the strained film's.", "hse06_gap_eV": 1.5, "r2scan_rvv10_gap_without_spin_orbit_coupling_eV": 1.18, "spin_orbit_coupling_included": true, "bare_ionisation_energy_eV": 5.9, "bare_electron_affinity_eV": 4.41}, "fit": "2 cells of Ga₂Te₅(100) on 6 of CaMg₂Sb₂(0001), with [010] along [1-100], in 112.4 Å² and 174 atoms; the film is strained by +1.7% and +0.5% in the plane and −0.4% along its normal", "values": {"valence_offset_eV": -1.49, "conduction_offset_eV": -1.17, "work_of_separation_J_per_m2": 0.35, "shortest_distance_across_A": 2.89, "interface_dipole_eV": 0.54, "alignment": "staggered (type II), with the lower conduction edge in Ga₂Te₅ and the higher valence edge in CaMg₂Sb₂"}, "standard_errors": {"valence_offset_eV": 0.2, "conduction_offset_eV": 0.2, "interface_dipole_eV": 0.2}, "definitions": {"valence_offset_eV": "The film's valence edge less the substrate's.", "conduction_offset_eV": "The film's conduction edge less the substrate's.", "work_of_separation_J_per_m2": "The energy to part the interface into two relaxed slabs, with the film still strained.", "shortest_distance_across_A": "The shortest distance between an atom of the substrate and one of the film.", "interface_dipole_eV": "How far joining raises the film's levels against the substrate's, from where a common vacuum level puts them.", "standard_errors": "Rough allowances for tied endings, a field in a slab, charge in r²SCAN's bands or a semimetal's gap on the k-mesh. They aren't statistical, and leave out the method's own error."}, "search": ["the learned potential PET-MAD, with D3's dispersion, relaxed 32 placings, and has a work of separation of 0.50 J/m² for this one", "CaMg₂Sb₂ ends, before relaxing and in one cell of its face, in Mg, Sb at 0.9 Å, Ca at 2.8 Å", "Ga₂Te₅ ends, before relaxing and in one cell of its face, in Te₂, Ga₂Te at 1.5 Å, Te₂ at 2.9 Å"], "other_endings": [], "bonding": "shortest distance across 2.89 Å (Te–Mg, the film's atom first); contacts within 1.17 times their covalent radii and 0.7 Å of both atoms' shortest: Te–Mg 3.6 per nm² at 2.89–3.08 Å", "structure": {"cell_A": [[0.0, 8.057, 0.0], [-13.955, 0.0, 0.0], [0.0, 0.0, 60.48]], "symbols": "Mg Sb Ca Sb Mg Mg Sb Ca Sb Mg Mg Sb Ca Sb Mg Mg Sb Ca Sb Mg Mg Sb Ca Sb Mg Mg Sb Ca Sb Mg Mg Sb Ca Sb Mg Mg Sb Ca Sb Mg Mg Sb Ca Sb Mg Mg Sb Ca Sb Mg Mg Sb Ca Sb Mg Mg Sb Ca Sb Mg Mg Sb Ca Sb Mg Mg Sb Ca Sb Mg Mg Sb Ca Sb Mg Mg Sb Ca Sb Mg Mg Sb Ca Sb Mg Mg Sb Ca Sb Mg Te Te Ga Ga Te Te Te Te Te Ga Ga Te Te Te Te Te Ga Ga Te Te Te Te Te Ga Ga Te Te Te Te Te Ga Ga Te Te Te Te Te Ga Ga Te Te Te Te Te Ga Ga Te Te Te Te Te Ga Ga Te Te Te Te Te Ga Ga Te Te Te Te Te Ga Ga Te Te Te Te Te Ga Ga Te Te Te Te Te Ga Ga Te Te Te", "substrate_atoms": 90, "positions_from_the_learned_potential_A": [[-6.98, 1.35, 7.37], [-9.3, 2.69, 7.97], [-9.3, 0.0, 9.92], [-6.98, 1.34, 11.75], [-9.3, 2.69, 12.68], [-6.98, 1.34, 14.66], [-9.3, 2.69, 15.58], [-9.3, 0.0, 17.44], [-6.98, 1.34, 19.29], [-9.3, 2.69, 20.22], [-6.98, 1.34, 22.19], [-9.3, 2.69, 23.08], [-9.3, 8.03, 24.91], [-6.97, 1.31, 26.63], [-9.3, 2.49, 27.7], [-9.31, 5.38, 7.37], [-11.63, 6.72, 7.97], [-11.63, 4.03, 9.92], [-9.3, 5.37, 11.75], [-11.63, 6.71, 12.68], [-9.3, 5.37, 14.66], [-11.63, 6.71, 15.58], [-11.63, 4.03, 17.44], [-9.3, 5.37, 19.29], [-11.63, 6.71, 20.22], [-9.3, 5.37, 22.19], [-11.63, 6.71, 23.09], [-11.63, 4.02, 24.98], [-9.3, 5.25, 26.96], [-11.62, 6.71, 27.48], [-2.33, 1.35, 7.37], [-4.65, 2.69, 7.97], [-4.65, 0.0, 9.92], [-2.33, 1.34, 11.75], [-4.65, 2.69, 12.68], [-2.33, 1.34, 14.66], [-4.65, 2.69, 15.58], [-4.65, 0.0, 17.44], [-2.33, 1.34, 19.29], [-4.65, 2.69, 20.22], [-2.33, 1.34, 22.19], [-4.65, 2.69, 23.09], [-4.6, 0.0, 24.98], [-2.32, 1.45, 26.79], [-4.73, 2.66, 27.73], [-4.65, 5.38, 7.37], [-6.98, 6.72, 7.97], [-6.97, 4.03, 9.92], [-4.65, 5.37, 11.75], [-6.98, 6.71, 12.68], [-4.65, 5.37, 14.66], [-6.98, 6.71, 15.58], [-6.98, 4.03, 17.44], [-4.65, 5.37, 19.29], [-6.98, 6.71, 20.22], [-4.65, 5.37, 22.19], [-6.97, 6.71, 23.09], [-6.97, 4.02, 24.98], [-4.63, 5.39, 26.87], [-6.99, 6.72, 27.48], [-11.63, 1.35, 7.37], [-0.0, 2.69, 7.97], [-13.95, 0.0, 9.92], [-11.63, 1.34, 11.75], [0.0, 2.69, 12.68], [-11.63, 1.34, 14.66], [0.0, 2.69, 15.58], [0.0, 0.0, 17.44], [-11.63, 1.34, 19.29], [0.0, 2.69, 20.22], [-11.63, 1.34, 22.19], [-0.0, 2.69, 23.09], [-0.05, 0.0, 24.98], [-11.63, 1.31, 26.64], [-13.87, 2.66, 27.74], [-0.0, 5.38, 7.37], [-2.33, 6.72, 7.97], [-2.32, 4.03, 9.92], [-13.96, 5.37, 11.75], [-2.33, 6.71, 12.68], [-13.96, 5.37, 14.66], [-2.33, 6.71, 15.58], [-2.33, 4.03, 17.44], [-13.96, 5.37, 19.29], [-2.33, 6.71, 20.22], [-13.96, 5.37, 22.19], [-2.33, 6.71, 23.08], [-2.32, 4.06, 25.01], [-0.02, 5.39, 26.87], [-2.32, 6.82, 27.68], [-12.77, 6.62, 53.01], [-9.28, 3.83, 53.11], [-10.98, 5.16, 51.69], [-0.6, 5.16, 51.7], [-12.76, 1.11, 51.43], [-2.3, 6.72, 50.33], [-12.77, 3.93, 50.13], [-9.28, 2.64, 49.15], [-12.77, 7.81, 49.01], [-0.56, 1.31, 47.68], [-11.02, 1.31, 47.68], [-9.28, 5.34, 47.68], [-12.77, 2.79, 46.33], [-9.28, 8.0, 46.21], [-12.77, 6.7, 45.15], [-9.28, 3.85, 45.04], [-11.02, 5.34, 43.69], [-0.56, 5.34, 43.69], [-12.77, 1.31, 43.69], [-9.28, 6.82, 42.34], [-12.77, 3.97, 42.22], [-9.28, 2.68, 41.16], [-12.77, 7.88, 41.04], [-0.56, 1.31, 39.69], [-11.02, 1.31, 39.7], [-9.28, 5.34, 39.7], [-12.77, 2.79, 38.35], [-9.28, 8.0, 38.23], [-12.77, 6.7, 37.17], [-9.28, 3.85, 37.05], [-11.02, 5.34, 35.7], [-0.56, 5.34, 35.71], [-12.77, 1.31, 35.71], [-9.28, 6.88, 34.33], [-12.77, 4.02, 34.23], [-9.29, 2.85, 33.1], [-12.66, 7.98, 32.91], [-0.54, 1.44, 31.78], [-11.14, 1.6, 31.51], [-9.27, 5.4, 31.92], [-13.01, 3.15, 30.46], [-9.29, 0.54, 29.94], [-5.79, 6.62, 53.01], [-2.3, 3.83, 53.11], [-4.0, 5.16, 51.69], [-7.58, 5.16, 51.7], [-5.79, 1.11, 51.43], [-9.28, 6.72, 50.33], [-5.79, 3.93, 50.13], [-2.3, 2.64, 49.15], [-5.79, 7.81, 49.01], [-7.53, 1.31, 47.68], [-4.05, 1.31, 47.68], [-2.3, 5.34, 47.68], [-5.79, 2.79, 46.33], [-2.3, 8.0, 46.21], [-5.79, 6.7, 45.15], [-2.3, 3.85, 45.04], [-4.04, 5.34, 43.69], [-7.54, 5.34, 43.69], [-5.79, 1.31, 43.69], [-2.3, 6.82, 42.34], [-5.79, 3.97, 42.22], [-2.3, 2.68, 41.16], [-5.79, 7.88, 41.04], [-7.53, 1.31, 39.69], [-4.05, 1.31, 39.7], [-2.3, 5.34, 39.7], [-5.79, 2.79, 38.35], [-2.3, 8.0, 38.23], [-5.79, 6.7, 37.17], [-2.3, 3.85, 37.05], [-4.04, 5.34, 35.7], [-7.54, 5.34, 35.71], [-5.79, 1.31, 35.71], [-2.3, 6.88, 34.38], [-5.79, 4.02, 34.23], [-2.3, 2.57, 33.38], [-5.91, 7.98, 32.91], [-7.43, 1.61, 31.5], [-4.07, 1.44, 31.78], [-2.3, 5.39, 32.02], [-5.56, 3.15, 30.45], [-2.31, 7.95, 30.45]], "relaxed_positions_A": [[-6.98, 1.35, 7.37], [-9.3, 2.69, 7.97], [-9.3, 0.0, 9.92], [-6.98, 1.34, 11.75], [-9.3, 2.69, 12.68], [-6.98, 1.34, 14.66], [-9.3, 2.69, 15.58], [-9.3, 0.0, 17.44], [-6.98, 1.34, 19.29], [-9.3, 2.69, 20.22], [-6.98, 1.34, 22.19], [-9.3, 2.69, 23.11], [-9.3, 8.03, 24.92], [-6.98, 1.27, 26.7], [-9.3, 2.47, 27.67], [-9.31, 5.38, 7.37], [-11.63, 6.72, 7.97], [-11.63, 4.03, 9.92], [-9.3, 5.37, 11.75], [-11.63, 6.71, 12.68], [-9.3, 5.37, 14.66], [-11.63, 6.71, 15.58], [-11.63, 4.03, 17.44], [-9.3, 5.37, 19.29], [-11.63, 6.71, 20.22], [-9.3, 5.37, 22.19], [-11.63, 6.7, 23.12], [-11.63, 4.0, 24.99], [-9.3, 5.23, 27.13], [-11.64, 6.69, 27.54], [-2.33, 1.35, 7.37], [-4.65, 2.69, 7.97], [-4.65, 0.0, 9.92], [-2.33, 1.34, 11.75], [-4.65, 2.69, 12.68], [-2.33, 1.34, 14.66], [-4.65, 2.69, 15.58], [-4.65, 0.0, 17.44], [-2.33, 1.34, 19.29], [-4.65, 2.69, 20.22], [-2.33, 1.34, 22.19], [-4.65, 2.68, 23.12], [-4.63, -0.01, 24.97], [-2.32, 1.42, 26.93], [-4.76, 2.66, 27.7], [-4.65, 5.38, 7.37], [-6.98, 6.72, 7.97], [-6.97, 4.03, 9.92], [-4.65, 5.37, 11.75], [-6.98, 6.71, 12.68], [-4.65, 5.37, 14.66], [-6.98, 6.71, 15.58], [-6.98, 4.03, 17.44], [-4.65, 5.37, 19.29], [-6.98, 6.71, 20.22], [-4.65, 5.37, 22.19], [-6.98, 6.7, 23.12], [-6.97, 4.0, 24.99], [-4.64, 5.36, 26.87], [-6.96, 6.69, 27.54], [-11.63, 1.35, 7.37], [-0.0, 2.69, 7.97], [-13.95, 0.0, 9.92], [-11.63, 1.34, 11.75], [0.0, 2.69, 12.68], [-11.63, 1.34, 14.66], [0.0, 2.69, 15.58], [0.0, 0.0, 17.44], [-11.63, 1.34, 19.29], [0.0, 2.69, 20.22], [-11.63, 1.34, 22.19], [-0.0, 2.68, 23.12], [-0.02, -0.01, 24.98], [-11.62, 1.27, 26.71], [-13.84, 2.66, 27.7], [-0.0, 5.38, 7.37], [-2.33, 6.72, 7.97], [-2.32, 4.03, 9.92], [-13.96, 5.37, 11.75], [-2.33, 6.71, 12.68], [-13.96, 5.37, 14.66], [-2.33, 6.71, 15.58], [-2.33, 4.03, 17.44], [-13.96, 5.37, 19.29], [-2.33, 6.71, 20.22], [-13.96, 5.37, 22.19], [-2.33, 6.71, 23.11], [-2.33, 4.04, 24.99], [-0.01, 5.36, 26.87], [-2.33, 6.73, 27.57], [-12.78, 6.7, 52.93], [-9.29, 3.91, 53.02], [-10.98, 5.24, 51.61], [-0.61, 5.24, 51.61], [-12.77, 1.19, 51.35], [-2.31, 6.81, 50.24], [-12.78, 4.01, 50.05], [-9.29, 2.72, 49.07], [-12.78, 7.9, 48.93], [-0.56, 1.39, 47.59], [-11.03, 1.39, 47.6], [-9.29, 5.42, 47.6], [-12.77, 2.87, 46.25], [-9.29, 8.08, 46.13], [-12.77, 6.79, 45.07], [-9.29, 3.94, 44.95], [-11.03, 5.42, 43.6], [-0.57, 5.42, 43.61], [-12.78, 1.39, 43.61], [-9.29, 6.9, 42.26], [-12.78, 4.06, 42.14], [-9.29, 2.76, 41.08], [-12.78, 7.97, 40.96], [-0.56, 1.39, 39.61], [-11.03, 1.39, 39.62], [-9.29, 5.42, 39.61], [-12.77, 2.87, 38.27], [-9.29, 8.08, 38.15], [-12.77, 6.79, 37.09], [-9.29, 3.94, 36.97], [-11.03, 5.42, 35.62], [-0.57, 5.42, 35.63], [-12.78, 1.39, 35.62], [-9.29, 6.91, 34.22], [-12.79, 4.08, 34.16], [-9.29, 2.96, 32.98], [-12.7, 8.06, 32.9], [-0.54, 1.56, 31.7], [-11.11, 1.63, 31.47], [-9.29, 5.48, 31.64], [-12.94, 3.2, 30.4], [-9.29, 0.42, 29.97], [-5.8, 6.7, 52.93], [-2.31, 3.91, 53.02], [-4.01, 5.24, 51.61], [-7.59, 5.24, 51.61], [-5.79, 1.19, 51.35], [-9.29, 6.81, 50.24], [-5.8, 4.01, 50.05], [-2.31, 2.72, 49.07], [-5.8, 7.9, 48.93], [-7.54, 1.39, 47.59], [-4.05, 1.39, 47.6], [-2.31, 5.42, 47.6], [-5.8, 2.87, 46.25], [-2.31, 8.08, 46.13], [-5.8, 6.79, 45.07], [-2.31, 3.94, 44.95], [-4.05, 5.42, 43.6], [-7.54, 5.42, 43.61], [-5.8, 1.39, 43.61], [-2.31, 6.9, 42.26], [-5.8, 4.06, 42.14], [-2.31, 2.76, 41.08], [-5.8, 7.97, 40.96], [-7.54, 1.39, 39.61], [-4.05, 1.39, 39.62], [-2.31, 5.42, 39.61], [-5.8, 2.87, 38.27], [-2.31, 8.08, 38.15], [-5.8, 6.79, 37.09], [-2.31, 3.94, 36.97], [-4.05, 5.42, 35.62], [-7.54, 5.42, 35.63], [-5.8, 1.39, 35.62], [-2.31, 6.99, 34.35], [-5.79, 4.08, 34.16], [-2.31, 2.61, 33.31], [-5.87, 8.06, 32.9], [-7.47, 1.62, 31.47], [-4.08, 1.55, 31.7], [-2.31, 5.73, 31.91], [-5.64, 3.2, 30.4], [-2.31, 8.12, 30.24]], "largest_force_eV_per_A": 0.055}, "notes_on_the_results": {"warnings": ["In r²SCAN's narrower gaps the two crystals' bands overlap, so charge that passes between them may make the offsets too small."]}, "run_times": ["structure search with the learned potential PET-MAD and D3 (174 atoms): 234 s on 16 vCPUs (AMD EPYC).", "r²SCAN+rVV10 potentials and edges of a bulk crystal in our DFT code, 2 runs (5 to 7 atoms): 6 to 7 s each on 16 vCPUs (Intel Xeon).", "HSE06 band edges of a bulk crystal in our DFT code, 2 runs (5 to 7 atoms): 7 to 8 s each on 16 vCPUs (AMD EPYC).", "r²SCAN+rVV10 relaxation of a slab in our DFT code, 3 runs (84 to 174 atoms): 33 to 2,177 s each on 16 vCPUs (AMD EPYC, Intel Xeon).", "r²SCAN+rVV10 single point of a slab in our DFT code, 3 runs (84 to 174 atoms): 48 to 565 s each on 16 vCPUs (AMD EPYC)."]}